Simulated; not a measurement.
{"formula": "Ba2As2TeO9", "space_group": "P-1", "property": "effective masses", "method": {"name": "r²SCAN without spin–orbit coupling or phonons, as the bare bands' conductivity masses, averaged over each edge's carriers at 300 K", "program": "The DFT code and BoltzTraP2 26.3.1", "known_error": "We have no test on bands as narrow as its holes', whose masses depend strongly on the functional, and whose real carriers often hop as small polarons, while in our tests the electrons' masses of 12 semiconductors were 8% off HSE06's."}, "notes": ["A carrier's mass is the harmonic mean over directions.", "The distance to the next band is the least at one k-point, among the states within 0.1 eV of the edge.", "Spin–orbit coupling on its heavy atoms can change the masses markedly.", "Coordinates of k are in the reciprocal axes of the conventional cell.", "The remaining notes are on the crystal's structure and ground state.", "The gap in r²SCAN is typically 20 to 30% too narrow, by our tests."], "structure": {"cell": {"a": 7.175, "b": 7.499, "c": 9.146, "alpha": 77.16, "beta": 80.8, "gamma": 76.57}, "sites": [["Ba", "2i", 0.1126, 0.3818, 0.2388], ["Ba", "2i", 0.3691, 0.8032, 0.4171], ["As", "2i", 0.1393, 0.1203, 0.6448], ["As", "2i", 0.3736, 0.5158, 0.8154], ["Te", "2i", 0.357, 0.8912, 0.9547], ["O", "2i", 0.0499, 0.7028, 0.3456], ["O", "2i", 0.0728, 0.9142, 0.6722], ["O", "2i", 0.1817, 0.5233, 0.9424], ["O", "2i", 0.288, 0.1535, 0.4826], ["O", "2i", 0.2938, 0.1111, 0.779], ["O", "2i", 0.3319, 0.5139, 0.6416], ["O", "2i", 0.3809, 0.074, 0.0937], ["O", "2i", 0.4361, 0.6647, 0.1415], ["O", "2i", 0.4723, 0.7099, 0.8057]], "relaxed_in": "r²SCAN", "starting_structure": "a guess, made by putting other elements into another crystal's structure, and relaxing or resizing it with learned potentials"}, "values": {"electron_mass_mₑ": 2.1, "electron_masses_by_direction_mₑ": {"at 3° from [1−10]": 0.95, "at 5° from [110]": 2.6, "at 5° from the normal to the ab plane": 36}, "electron_density_of_states_mass_mₑ": 3.2, "effective_density_of_conduction_states_at_300_K_per_cm3": 1.4e+20, "conduction_bottom_at": "zone-boundary point k = (0.5, 0.5, 0)", "distance_to_the_next_conduction_band_eV": 0.6, "hole_mass_mₑ": 6.3, "hole_masses_by_direction_mₑ": {"at 12° from the normal to the ac plane": 2.8, "at 7° from a": 11, "normal to the ab plane": 47}, "hole_density_of_states_mass_mₑ": 9.1, "effective_density_of_valence_states_at_300_K_per_cm3": 6.9e+20, "valence_top_at": "near k = (0.45, 0.5, 0.22)", "distance_to_the_next_valence_band_eV": 0.05}, "ground_state": {"method": "r²SCAN", "program": "dft", "energy_above_hull_meV_per_atom": 0, "magnetic_order": "none"}, "notes_on_the_results": {"notes": ["The valence band comes within 0.02 eV of its top at the zone-boundary point k = (0.5, 0.5, 0) too."]}, "run_times": {"this_property": ["r²SCAN single point with band energies, 6 runs (28 atoms, 24 k-points): from 14 s (bands at 1 k-point) to 79 s (bands at 320 k-points) on 16 vCPUs (AMD EPYC), summing to 4.2 min.", "BoltzTraP2, band interpolation and Boltzmann transport (28 atoms, 6 bands, 582 irreducible k-points): 6 s on 4 vCPUs (AMD EPYC).", "Together these used 68 vCPU-minutes."]}}